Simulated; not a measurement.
{"series": "Adsorption of the compounds MH4 on amorphous Al₂O₃ with 7.2 F per nm²", "what_changes": "the central atom M", "about": "These values are gathered from the members' own records, and the series may have further members that aren't given here. A pair of members is compared in the methods that have both. The methods disagree on it if two put it in opposite orders, each by more than any stated margin, and it's otherwise too close to tell if one is within that margin. Signs are counted likewise. A percentage is null where the mean size is within the margin. Agreement between methods doesn't show that they're right.", "quantities": [{"quantity": "adsorption energy, in eV", "methods_and_checks": ["Plane-wave PAW DFT, with one adsorbate in a periodic slab's cell. A learned potential proposed the poses, r²SCAN+rVV10 relaxed the best, and the other functionals took its lowest structure, which they relaxed again on metals and left as it was elsewhere, so another form may be lower in them. Each value is for the lowest structure found in which the adsorbate stays whole, counted from the clean slab and the free adsorbate, and is negative for binding. A member that reacted in every start, or in effect in its lowest structure, is missing. Reactions weren't searched for and no barrier was calculated, so a member with no remark on a lower product may be only metastable too. Members can also differ in their cell, as each one's coverage shows, and unlike surfaces in their slab's thickness and in how fully they're ended."], "members": [{"member": "CH4", "note": "0.9 per nm²; no bond to the surface; counted from a metastable form of the clean slab; its class is unchecked against measurements", "r²SCAN+rVV10": -0.28, "rev-vdW-DF2": -0.22, "RPBE-D3": -0.23, "HSE06-D3": -0.28, "ωB97M-V": -0.29}, {"member": "SiH4", "note": "0.9 per nm²; H partly bonded to the surface's Al at 1.98 Å; counted from a metastable form of the clean slab; its class is unchecked against measurements", "r²SCAN+rVV10": -0.45, "rev-vdW-DF2": -0.4, "RPBE-D3": -0.39, "HSE06-D3": -0.52, "ωB97M-V": -0.46}, {"member": "GeH4", "note": "0.9 per nm²; H partly bonded to the surface's Al at 1.98 Å; counted from a metastable form of the clean slab; its class is unchecked against measurements", "r²SCAN+rVV10": -0.47, "rev-vdW-DF2": -0.42, "RPBE-D3": -0.43, "HSE06-D3": -0.54, "ωB97M-V": -0.47}], "agreement": {"margin": 0.05, "all methods": {"on_each_member's_sign": {"agree": 3, "disagree": 0}, "on_each_pair's_order": {"agree": 2, "disagree": 0, "too_close_to_tell": 1}}, "rev-vdW-DF2 against r²SCAN+rVV10": {"on_each_member's_sign": {"agree": 3, "disagree": 0}, "on_each_pair's_order": {"agree": 2, "disagree": 0, "too_close_to_tell": 1}, "mean_difference": 0.0533, "mean_absolute_difference_as_percent_of_the_mean_size": 13.3, "mean_absolute_difference_in_changes_between_members_as_percent_of_their_mean_size": 5.3}, "RPBE-D3 against r²SCAN+rVV10": {"on_each_member's_sign": {"agree": 3, "disagree": 0}, "on_each_pair's_order": {"agree": 2, "disagree": 0, "too_close_to_tell": 1}, "mean_difference": 0.05, "mean_absolute_difference_as_percent_of_the_mean_size": 12.5, "mean_absolute_difference_in_changes_between_members_as_percent_of_their_mean_size": 10.5}, "HSE06-D3 against r²SCAN+rVV10": {"on_each_member's_sign": {"agree": 3, "disagree": 0}, "on_each_pair's_order": {"agree": 2, "disagree": 0, "too_close_to_tell": 1}, "mean_difference": -0.0467, "mean_absolute_difference_as_percent_of_the_mean_size": 11.7, "mean_absolute_difference_in_changes_between_members_as_percent_of_their_mean_size": 36.8}, "ωB97M-V against r²SCAN+rVV10": {"on_each_member's_sign": {"agree": 3, "disagree": 0}, "on_each_pair's_order": {"agree": 2, "disagree": 0, "too_close_to_tell": 1}, "mean_difference": -0.00667, "mean_absolute_difference_as_percent_of_the_mean_size": 1.7, "mean_absolute_difference_in_changes_between_members_as_percent_of_their_mean_size": 5.3}}}]}